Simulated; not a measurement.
{"reaction": "RhCl(CO) + N2O → RhOCl(CO) + N2", "what": "Oxidation in the gas: N2O gives its O to the metal.", "about": "One reaction of two uncharged molecules in the gas. The first is a precursor for atomic layer or chemical vapour deposition, a fragment of one or the product of its earlier exchanges, and the other a co-reactant, etchant, by-product or radical that it may meet. Such reactions run where doses overlap, and are only analogues of those on a surface. The reaction was listed by rule, so the same pair may react faster in another way, and its molecules may never have been made. Each is taken as a monomer, though some, such as BH3 and many of Al's, dimerise. Formulas show which atoms are joined, and no multiple bonds.", "method": {"program": "PySCF 2.15.1, in Gaussian basis sets with density fitting. Elements beyond Kr have scalar-relativistic core potentials, and lighter ones no relativity.", "search": "The learned potential OrbMol-v2 searched each molecule's shapes, conformers and spins. It sought the path from random guesses with the bonds half made, and by drawing the free molecules together, and followed each saddle down on both sides. Isomers of one complex are taken to interconvert freely.", "structures": "The lowest few forms of each molecule and the lowest path's saddles were relaxed in ωB97X-D3(BJ), in def2-TZVP with def2-SVP on C and H. So were that path's intermediates, and the reactants' complex and the deepest one where the potential binds them by over 34 kJ/mol, in one whole spin. That functional also gave the harmonic vibrations (by finite differences), the dipoles, the Mayer bond orders and the Hirshfeld charges, whose free atoms are spherical, spin-restricted Hartree–Fock ones.", "energies": "Single points on those structures in def2-TZVPD, with no counterpoise correction. ωB97M-V is the main method, and each molecule has the spin that is lowest in it. Open shells are unrestricted, and so is a singlet saddle, pair's complex or molecule with a partly filled d shell, where ωB97X-D3(BJ) finds that lower. Those states were tested for stability only in that functional, from which the others start. The d⁰ molecules of Cr, Ru and Os were tested too, unless a doubt says otherwise, but are taken as open shells only where all four functionals prefer that by 8 kJ/mol or more, since exact exchange favours it. Other singlet molecules are restricted and untested. r²SCAN has no exact exchange, and usually puts barriers too low. Spin–orbit coupling is left out, but for the levels of free O, OH and halogen atoms, which are from separate first-order PBE0 runs in our DFT code.", "CCSD(T)": "On restricted Hartree–Fock orbitals with a frozen core, in def2-TZVPP, plus MP2's change on going to def2-QZVPP. It isn't extrapolated to a complete basis. Transition metals' outer s and p shells, and the d shells of Ga to Br and In to I, are correlated in these valence bases with no counterpoise correction, which overbinds their saddles and complexes (by up to 26 kJ/mol, or 39%, in a few tests in MP2).", "thermal_terms": "Ideal gases at 1 bar, of rigid rotors with unscaled harmonic vibrations, each in one conformer. The entropy of modes under about 100 cm⁻¹ is damped by Grimme's formula. All the methods share these terms.", "rates": "Transition-state theory from the free reactants over each saddle, with Eckart's tunnelling. That is in series with their meeting, as hard spheres 5 Å across, and with the products' parting, by detailed balance with such a meeting (or for a single product, with its falling apart at kT/h). They're forward rates, in the limit of high pressure, with any complex in a steady state. An error of 10 kJ/mol changes one eightfold at 300 °C. The shared entropies' error can be tenfold too, and isn't in the spread."}, "known_errors": ["Against measurements on small molecules, ωB97M-V missed three of our five marks. Its reaction enthalpies are off by 7 kJ/mol on average (8%) in 27 cases with no transition metal, which passed, and by 20 (24%) in 14 with one, which missed. Its 16 rates of abstraction are off threefold on average, which passed. Its 12 other rates are off twentyfold, and their changes between like cases by 106%, which missed. The worst are its only two of transition metals: Ti(NMe2)4 with NH3 is ten million times too slow, for no known reason, and Fe(CO)4 with H2, which changes spin, 20,000 times too fast. Its 20 activation energies are off by 7 kJ/mol (42%), which missed. In that order CCSD(T), which lacks that Ti case, is off by 6%, 16%, elevenfold, eightfold and 21%. Four more cases have no calculated rate. Nearly all the rates are of silanes and germanes, and none is of Mo, W, Ru, Rh or Ir, nor of an exchange between centres, a silylation, an addition to an oxo or a transfer of O.", "In 47 random cases with a rate, most of them small, a separate search from other random starts gave one over ten times higher in 1 (2%), by 300,000 times, and over ten times lower in 2.", "DFT refines only the potential's lowest saddle for a stage, unless that fails. "], "molecules": {"RhCl(CO)": {"spin": "triplet", "other_spins_over_it_kJ_mol": {"singlet, as one determinant that mixes spins (⟨S²⟩ is 0.80 in ωB97M-V), so the pure spin's gap can be twice this": {"ωB97M-V": 21.3, "PW6B95-D3(BJ)": 18.3, "PBE0-D3(BJ)": 21.6, "r²SCAN-D4": 25.5}}, "charges_e": ["Rh +0.40"], "dipole_D": 4.34, "symmetry_number": 1}, "N2O": {"spin": "singlet", "reacting_bonds": ["N–O 1.18 Å, order 1.74"], "charges_e": ["N +0.22"], "dipole_D": 0.16, "symmetry_number": 1}, "RhOCl(CO)": {"spin": "triplet", "other_spins_over_it_kJ_mol": {"singlet, as one determinant that mixes spins (⟨S²⟩ is 0.88 in ωB97M-V), so the pure spin's gap can be twice this": {"ωB97M-V": 29.1, "PW6B95-D3(BJ)": 26.1, "PBE0-D3(BJ)": 25.7, "r²SCAN-D4": 24.6}}, "reacting_bonds": ["Rh–O 1.72 Å, order 1.59"], "charges_e": ["Rh +0.45"], "dipole_D": 1.87, "symmetry_number": 1}, "N2": {"spin": "singlet", "dipole_D": 0.0, "symmetry_number": 2}}, "reaction_enthalpy_at_298_K_kJ_mol": {"ωB97M-V": -122.1, "PW6B95-D3(BJ)": -116.8, "PBE0-D3(BJ)": -100.3, "r²SCAN-D4": -142.3, "CCSD(T)": -160.1, "range": "59.8 kJ/mol, 47% of their mean size", "signs": "agree"}, "of_which_zero_point_kJ_mol": -8.5, "reaction_entropy_at_298_K_J_mol_K": 20.6, "ωB97M-V_reaction_free_energy_at_1_bar_kJ_mol": {"100 °C": -130.0, "200 °C": -132.5, "300 °C": -135.1, "400 °C": -137.8}, "paths": [{"whole_spin": "triplet", "tries": 744, "path": "The lowest that one search found. A lower one may exist.", "another_search": "Those tries were in two searches, and the other's path is 0.7 powers of ten slower at 300 °C in ωB97M-V.", "stages": [{"saddle_between": "the reactants' complex and the products' complex, by descents in DFT", "imaginary_mode_cm-1": "563i", "enthalpy_over_the_free_reactants_at_298_K_kJ_mol": {"ωB97M-V": 91.4, "PW6B95-D3(BJ)": 86.1, "PBE0-D3(BJ)": 85.4, "r²SCAN-D4": 51.1, "CCSD(T)": 85.4, "range": "40.3 kJ/mol, 50% of their mean size", "signs": "agree"}, "of_which_zero_point_kJ_mol": -4.3, "entropy_at_298_K_J_mol_K": -127.0, "parting": ["N–O 1.26 Å, order 1.14"], "forming": ["Rh–O 2.11 Å, order 0.40"], "other_bonds_between_the_two": ["Rh–N 3.26 Å, order 0.13", "Rh–N 2.28 Å, order 0.22"], "charge_on_the_first_reactants_atoms_e": 0.05, "spin_on_them": 1.55, "structure_Å": "Rh 0.00 0.00 0.00; C 1.26 -0.53 -1.37; O 2.03 -0.75 -2.16; Cl 0.85 2.06 0.27; N -2.50 -0.32 2.06; N -1.79 -0.68 1.25; O -1.35 -1.55 0.44"}], "lowest_complexes_found": [{"what": "the products' complex", "enthalpy_over_the_free_reactants_at_298_K_kJ_mol": {"ωB97M-V": -163.7, "PW6B95-D3(BJ)": -156.4, "PBE0-D3(BJ)": -143.2, "r²SCAN-D4": -188.0, "range": "44.8 kJ/mol, 28% of their mean size", "signs": "agree"}, "entropy_at_298_K_J_mol_K": -118.9, "parting": ["N–O 2.77 Å, order 0.00"], "forming": ["Rh–O 1.76 Å, order 1.48"], "other_bonds_between_the_two": ["Rh–N 2.15 Å, order 0.28", "Cl–O 4.06 Å, order 0.12"], "charge_on_the_first_reactants_atoms_e": 0.14, "spin_on_them": 0.97}, {"what": "the reactants' complex", "enthalpy_over_the_free_reactants_at_298_K_kJ_mol": {"ωB97M-V": -23.8, "PW6B95-D3(BJ)": -22.3, "PBE0-D3(BJ)": -23.2, "r²SCAN-D4": -30.1, "range": "7.8 kJ/mol, 31% of their mean size", "signs": "agree"}, "entropy_at_298_K_J_mol_K": -111.5, "parting": ["N–O 1.17 Å, order 1.81"], "forming": ["Rh–O 4.34 Å, order 0.00"], "charge_on_the_first_reactants_atoms_e": -0.06, "spin_on_them": 1.95}]}], "rates": {"°C": [100, 200, 300, 400], "log10_rate_constant_cm3_per_molecule_and_s": {"ωB97M-V": [-25.8, -23.0, -21.1, -19.8], "PW6B95-D3(BJ)": [-25.1, -22.4, -20.6, -19.4], "PBE0-D3(BJ)": [-25.0, -22.3, -20.6, -19.3], "r²SCAN-D4": [-20.2, -18.5, -17.5, -16.7], "CCSD(T)": [-25.0, -22.3, -20.6, -19.3], "range": [5.6, 4.5, 3.6, 3.1]}, "ωB97M-V_log10_chance_per_collision": [-16.4, -13.6, -11.8, -10.5], "ωB97M-V_limited_at_300_°C_by": "a saddle", "ωB97M-V_tunnelling_factor_at_the_highest_saddle": [1.2, 1.1, 1.1, 1.1]}, "doubts": ["N2O's saddles are easily missed. In 49 such reactions of carbonyls, half as many tries again raised three rates (6%) by two to six powers of ten, so a far faster path may exist.", "Some of these results are doubtful; see the notes after them."], "notes_on_the_results": {"doubts": ["CCSD(T) is unsure for RhOCl(CO), whose T1 diagnostic is 0.058."]}, "run_times": ["search over shapes, conformers and spins, with the learned potential OrbMol-v2, 4 runs (2 to 5 atoms): 12 to 27 s each on 4 vCPUs (AMD EPYC, Intel Xeon).", "ωB97X-D3(BJ) relaxations and vibrations, and single points in four functionals, in PySCF, 2 runs (4 to 5 atoms): 345 to 1,289 s each on 16 vCPUs (AMD EPYC, Intel Xeon).", "ωB97X-D3(BJ) relaxations and vibrations, and single points in four functionals, in PySCF, 2 runs (2 to 3 atoms): 9 to 39 s each on 4 vCPUs (AMD EPYC).", "search for a reaction's path, with the learned potential OrbMol-v2, 3 runs (7 atoms): 167 to 462 s each on 16 vCPUs (AMD EPYC, Intel Xeon).", "ωB97X-D3(BJ) saddle search and vibrations, and single points in four functionals, in PySCF, 2 runs (7 atoms): 1,777 to 1,975 s each on 8 vCPUs (AMD EPYC).", "ωB97X-D3(BJ) relaxation of a complex, its vibrations, and single points in four functionals, in PySCF, 4 runs (7 atoms): 493 to 1,100 s each on 8 vCPUs (AMD EPYC).", "CCSD(T) in a triple-zeta basis, and MP2 in that and a quadruple-zeta one, in PySCF, 2 runs (7 atoms): 5,033 to 6,820 s each on 16 vCPUs (AMD EPYC).", "CCSD(T) in a triple-zeta basis, and MP2 in that and a quadruple-zeta one, in PySCF, 2 runs (4 to 5 atoms): 470 to 2,282 s each on 8 vCPUs (AMD EPYC).", "CCSD(T) in a triple-zeta basis, and MP2 in that and a quadruple-zeta one, in PySCF, 2 runs (2 to 3 atoms): 11 to 19 s each on 4 vCPUs (AMD EPYC)."]}